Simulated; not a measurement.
{"film": "amorphous InGaZnO₄ of low density (4.75 g/cm³)", "defect": "an oxygen vacancy", "series": "Oxygen vacancies in amorphous InGaZnO₄ of low density (4.75 g/cm³), from site to site", "method": "Plane-wave PAW DFT in our DFT code, at the one k-point (¼, ¼, ¼) and at the film's own fixed lattice. r²SCAN found the structures, with the middle of a smooth cutoff at 330 eV in the searches and then at 540 eV. HSE06, DD-PBE0 and HISS are single points at those structures, at 510 eV. DD-PBE0 has 1/ε∞ = 0.337 of exact exchange, by the film's calculated ε∞, and HISS is a double range-separated hybrid. An even number of electrons was relaxed without spin, and then tested for a lower magnetic state in r²SCAN, but in the hybrids only at saddles with a narrow gap. \"HSE06, relaxed\" is no single point, but has each structure converged again in HSE06. At each charge DFT relaxed starting structures about the site, and for a full shell that stayed there a learned potential proposed more. The lowest form at the site was taken, which needn't be the lowest in the cell. Where hops were searched, it then settled, step by step, into any lower minimum that it reaches with its electrons kept, either over less than 0.2 eV or, if that minimum is no hop away, by a way no higher than its lowest hop. Values are for the settled form unless they say otherwise. A vacancy lies at that O site of the perfect film which is left over when all O are matched to those by the least movement, so it can move while trapped electrons stay on some of the same metals. An ionised one often settles at another site, and its main level then includes that move. Annealing, which wasn't done, would let an ionised one find lower sites and the glass close up further about it, and so raise its levels. A hop moves an O or H by over 1.5 Å to another site, or changes what an H is bonded to. It keeps any trapped electrons at every minimum and saddle on its way, and in r²SCAN has a barrier back of at least 0.15 eV. Its barrier is r²SCAN's highest saddle over the start, with no zero-point energy or correction for images. Where it has several, those within 0.1 eV of that one were tested too, and some lower ones, as where its prefactor is large. Its rate adds the waiting time over any of them that lengthens the wait by a quarter or more in some method. An untested one may still be the slowest. A rate is along that one way, and counts no time in any minimum but the start. A hop's end may fall further. A single hop may be undone, so these aren't the activation energies of diffusion. Climbing-image nudged elastic bands (NEBs) ran towards the likeliest neighbouring minima. A saddle was sought at each hump, and any that converged was relaxed down both sides, until saddles, or NEBs with no hump, joined the two ends, or a few rounds had run. The lowest hops found are given, with each sort of end in turn. Rates are from harmonic transition-state theory with quantum modes and no thermal expansion, times Skodje and Truhlar's tunnelling factor for a parabolic barrier. A prefactor is one saddle's rate divided by exp(−barrier/kT), so it includes the zero-point energy, which the barrier leaves out. Every method's rate has r²SCAN's prefactor, in which any other mode within 15 cm⁻¹ of zero counts as 15. The modes are the whole cell's, at the lower cutoff. Structures and charges are r²SCAN's. In, Ga and Zn count as bonded to O within 2.65, 2.35 and 2.5 Å, and to H within 2.45, 2.2 and 2.25. A bond to O is broken or made if it passes that by 0.15 Å on both sides. Coordinates are in Å from the O, the vacant site, the H or the middle of two H.", "film's_making": "The film is modelled by 8 cubic, periodic and stoichiometric cells of 168 atoms, with no surface and no hydrogen of their own. A learned potential cooled each from a melt, at 10 K/ps from 1,900 to 700 K, in a swollen box that it then released, which left it less dense, with wider voids. r²SCAN relaxed the cells to zero pressure, though a cube keeps a shear stress of about 1 GPa, and aged them: it put a vacancy (neutral, and +2) or a proton at each O, or a hydride beside each metal atom, relaxed, undid that and relaxed again, and kept any form that was over 0.04 eV lower with no O–O or metal–metal bond. A wider search can still find lower ones. A sputtered or ALD film isn't made so, and its structure may differ.", "known_errors": "At 34 sites r²SCAN's search was repeated with twice the effort and another seed. Of their 50 lowest barriers, 37 stayed within 0.05 eV. The rest moved by a median of 24%, and three several-fold, mostly as the defect began in another form. At the full cutoff and with opposite finite differences, 12 hops' r²SCAN prefactors moved by 0.08 of a decade (root mean square; 20%), but the harmonic approximation itself wasn't tested. Converged again in cells eight times as large, in r²SCAN at the lower cutoff, 61 barriers moved by 0.10 eV (root mean square; 12% of their mean), and most where the defect rearranges the film widely. Nine more had saddles whose filled level lay over r²SCAN's conduction edge or within 0.3 eV of it, and at least four of those ionised. Even with their electrons kept at the defect, the nine fell by 25% on average (17% in HSE06 at those structures), and two by over 75%. At the same structures, 31 r²SCAN barriers differed in VASP by 0.05 eV (root mean square; 6%). Against the RPA at the same structures, 36 barriers of defects with H were on average 12% lower in r²SCAN, and 7 to 8% in HSE06 and DD-PBE0, while HISS's scattered by 12%. For 24 of bare vacancies, the root mean square difference was 5% in HSE06 and DD-PBE0, 10% in r²SCAN and 14% in HISS. ", "lab_check": "We found no measured barrier or rate that is known to be this defect's, so these values are unchecked. Models of films' anneals and transistors' drift that were built on like calculations have missed their tests against measurements.", "cell": {"atoms": "In24 Ga24 Zn24 O96", "side_Å": 13.92, "film's_density_g/cm³": 4.75}, "site": "cell 1, site 149 (In2Zn), an O that was chosen at random, apart from its cell's others, but its defect then led to a lower form of the cell, in which it needn't be a typical one", "charges": [{"charge": "+2", "start": {"vacant_O_site_in_the_perfect_film": {"its_metals_(and_how_many_O_each_has)": "Zn at 1.89 Å (4 O), In at 2.06 Å (5 O), In at 2.17 Å (6 O)", "Bader_charge_e": -1.25, "electron's_potential_energy_over_the_mean_at_O_eV": 0.35}}, "search": "9 relaxations at neighbouring places, 23 NEBs and 21 saddles", "hops": [{"hop": "the vacancy moves", "saddles_on_the_way": 2, "at_the_highest": "a rearrangement on the way", "film's_change": {"furthest_move": "O by 2.58 Å", "move_over_0.5_Å": "8 O, 2 Zn and 4 In", "bonds_broken": "5 In–O and 2 Zn–O", "bonds_made": "7 In–O"}, "saddle": {"its_unstable_mode_moves_most": "O", "moving_O's_metals": "Zn at 2.01 Å (4 O), In at 2.10 Å (6 O), In at 2.47 Å (5 O)", "atoms_within_3.5_Å_of_the_moving_O_xyz": "O 0.00 0.00 0.00; Zn 0.50 -1.85 0.63; In -1.38 0.68 -1.42; In 1.77 -0.14 -1.71; In -1.63 1.24 1.76; O 0.43 1.41 -2.36; O 0.60 -1.56 -2.61; O -2.64 1.67 0.05; O 0.57 -1.94 2.56; O -1.05 -3.08 0.35; O -3.08 -1.10 -0.47; O -2.23 -0.81 2.31; O 2.04 -2.61 -0.34; Ga -2.46 -2.14 0.97", "imaginary_wavenumber_cm⁻¹": 110}, "end": {"metals_about_the_emptied_site": "In3Zn"}, "end_over_the_start_eV": {"r²SCAN": -0.68, "HSE06": -0.62, "DD-PBE0": -0.57, "HISS": -0.54, "HSE06, relaxed": -0.62}, "barrier_eV": {"r²SCAN": 0.31, "HSE06": 0.36, "DD-PBE0": 0.41, "HISS": 0.43, "HSE06, relaxed": 0.38}, "barrier's_range_across_methods": {"eV": 0.12, "percent_of_their_mean": 32}, "zero-point_change_eV": -0.02, "rates": {"100 °C": {"prefactor_THz": 13.0, "log10_of_the_rate_per_second": {"r²SCAN": 8.9, "HSE06": 8.2, "DD-PBE0": 7.6, "HISS": 7.2, "HSE06, relaxed": 8.0}, "range_in_decades": 1.6}, "250 °C": {"prefactor_THz": 12.0, "log10_of_the_rate_per_second": {"r²SCAN": 10.1, "HSE06": 9.6, "DD-PBE0": 9.2, "HISS": 8.9, "HSE06, relaxed": 9.4}, "range_in_decades": 1.2}, "400 °C": {"prefactor_THz": 12.0, "log10_of_the_rate_per_second": {"r²SCAN": 10.7, "HSE06": 10.4, "DD-PBE0": 10.0, "HISS": 9.8, "HSE06, relaxed": 10.2}, "range_in_decades": 0.9}}}, {"hop": "the vacancy moves", "saddles_on_the_way": 2, "film's_change": {"furthest_move": "O by 2.48 Å", "move_over_0.5_Å": "9 O, 3 Zn and 6 In", "bonds_broken": "4 In–O and 3 Zn–O", "bonds_made": "4 In–O and 2 Zn–O"}, "saddle": {"its_unstable_mode_moves_most": "O", "moving_O's_metals": "In at 1.97 Å (4 O), In at 1.99 Å (5 O)", "atoms_within_3.5_Å_of_the_moving_O_xyz": "O 0.00 0.00 0.00; In 0.28 0.48 -1.89; In -1.79 -0.69 0.55; O -0.18 -2.21 1.69; Zn -0.13 2.90 -0.49; O 1.19 2.35 -1.81; O -1.64 0.64 -2.76; O -3.22 0.46 -0.65; O -1.98 2.73 -0.02; O -2.70 0.15 2.21", "imaginary_wavenumber_cm⁻¹": 99}, "end": {"metals_about_the_emptied_site": "In3Zn"}, "end_over_the_start_eV": {"r²SCAN": 0.06, "HSE06": -0.1, "DD-PBE0": -0.05, "HISS": -0.04, "HSE06, relaxed": -0.09}, "barrier_eV": {"r²SCAN": 0.7, "HSE06": 0.7, "DD-PBE0": 0.68, "HISS": 0.7, "HSE06, relaxed": 0.71}, "barrier's_range_across_methods": {"eV": 0.03, "percent_of_their_mean": 4}, "zero-point_change_eV": 0.02, "rates": {"100 °C": {"prefactor_THz": 0.79, "log10_of_the_rate_per_second": {"r²SCAN": 2.4, "HSE06": 2.4, "DD-PBE0": 2.7, "HISS": 2.5, "HSE06, relaxed": 2.3}, "range_in_decades": 0.4}, "250 °C": {"prefactor_THz": 0.92, "log10_of_the_rate_per_second": {"r²SCAN": 5.2, "HSE06": 5.2, "DD-PBE0": 5.4, "HISS": 5.3, "HSE06, relaxed": 5.1}, "range_in_decades": 0.3}, "400 °C": {"prefactor_THz": 0.99, "log10_of_the_rate_per_second": {"r²SCAN": 6.7, "HSE06": 6.7, "DD-PBE0": 6.9, "HISS": 6.8, "HSE06, relaxed": 6.7}, "range_in_decades": 0.2}}}, {"hop": "the vacancy moves", "saddles_on_the_way": 2, "film's_change": {"furthest_move": "O by 3.10 Å", "move_over_0.5_Å": "9 O, 3 Zn and 3 In", "bonds_broken": "4 In–O, 1 Ga–O and 4 Zn–O", "bonds_made": "6 In–O and 4 Zn–O"}, "saddle": {"its_unstable_mode_moves_most": "O", "moving_O's_metals": "In at 2.10 Å (5 O), In at 2.22 Å (5 O), In at 2.31 Å (5 O)", "atoms_within_3.5_Å_of_the_moving_O_xyz": "O 0.00 0.00 0.00; In 0.02 -1.84 0.99; In 1.70 -0.59 -1.30; In -1.40 1.15 1.42; Ga -0.62 1.53 -1.79; O -0.42 2.51 -0.12; O 0.05 -0.04 -2.62; O -1.08 -0.73 2.38; Zn 1.53 2.32 -0.31; O 1.28 -2.56 -0.69; Zn -1.39 -1.26 -2.39; O 2.64 1.28 -1.37", "imaginary_wavenumber_cm⁻¹": 82}, "end": {"metals_about_the_emptied_site": "In2GaZn"}, "end_over_the_start_eV": {"r²SCAN": -0.26, "HSE06": -0.29, "DD-PBE0": -0.26, "HISS": -0.26}, "barrier_eV": {"r²SCAN": 0.79, "HSE06": 0.8, "DD-PBE0": 0.84, "HISS": 0.83, "HSE06, relaxed": 0.81}, "barrier's_range_across_methods": {"eV": 0.05, "percent_of_their_mean": 6}, "zero-point_change_eV": 0.01, "rates": {"100 °C": {"prefactor_THz": 11.0, "log10_of_the_rate_per_second": {"r²SCAN": 2.3, "HSE06": 2.2, "DD-PBE0": 1.7, "HISS": 1.8, "HSE06, relaxed": 2.1}, "range_in_decades": 0.6}, "250 °C": {"prefactor_THz": 13.0, "log10_of_the_rate_per_second": {"r²SCAN": 5.5, "HSE06": 5.4, "DD-PBE0": 5.0, "HISS": 5.1, "HSE06, relaxed": 5.3}, "range_in_decades": 0.5}, "400 °C": {"prefactor_THz": 14.0, "log10_of_the_rate_per_second": {"r²SCAN": 7.2, "HSE06": 7.1, "DD-PBE0": 6.8, "HISS": 6.9, "HSE06, relaxed": 7.1}, "range_in_decades": 0.4}}, "notes": ["At the end, relaxing in HSE06 led to another structure, with a move of 0.6 Å, so that has no value."]}]}, {"charge": "0", "start": {"vacant_O_site_in_the_perfect_film": {"its_metals_(and_how_many_O_each_has)": "Zn at 1.89 Å (4 O), In at 2.06 Å (5 O), In at 2.17 Å (6 O)", "Bader_charge_e": -1.25, "electron's_potential_energy_over_the_mean_at_O_eV": 0.35}, "trapped_electrons": {"of_the_highest_filled_level": "In with 3 O has 20% (and gains 0.83 e), Zn with 2 O has 12% (and gains 0.30 e)", "closest_of_those_metals": "In–Zn at 2.59 Å, against 2.86 in the perfect film"}}, "search": "10 relaxations at neighbouring places, 21 NEBs and 19 saddles", "ionising": "It can give electrons to the conduction band. In r²SCAN the lowest such way found has its top 1.69 eV over the start. That is only an upper bound, and has no rate, since the band lies well over its true edge at this k-point. That way is lower than any hop that was found at this charge, so in r²SCAN it would probably ionise first.", "hops": [{"hop": "the vacancy moves", "saddles_on_the_way": 2, "film's_change": {"furthest_move": "O by 2.19 Å", "move_over_0.5_Å": "1 O, 1 In and 1 Zn", "bonds_broken": "2 Zn–O", "bonds_made": "1 In–O and 1 Zn–O"}, "saddle": {"its_unstable_mode_moves_most": "O", "moving_O's_metals": "Ga at 1.85 Å (5 O), In at 2.08 Å (3 O), Zn at 2.23 Å (4 O), Zn at 2.29 Å (4 O)", "atoms_within_3.5_Å_of_the_moving_O_xyz": "O 0.00 0.00 0.00; Ga -1.47 0.98 0.57; In 0.74 -1.95 0.02; Zn -0.25 -0.47 -2.17; Zn 1.16 1.68 1.03; O -0.49 2.45 -0.34; O -2.04 -0.62 1.79; O 1.33 0.79 -2.38; Ga 0.56 2.49 -1.87; O 2.79 -1.50 -0.27; Zn -2.81 -1.49 0.26; O 2.88 1.38 0.48; O 0.87 -2.43 2.06; O -1.75 0.64 -2.77; O -3.18 1.15 -0.19; O -1.88 2.09 2.04", "imaginary_wavenumber_cm⁻¹": 127}, "end": {"trapped_electrons": {"of_the_highest_filled_level": "In with 3 O has 14% (and gains 0.79 e), Zn with 3 O has 10% (and gains 0.35 e)", "closest_of_those_metals": "In–Zn at 2.55 Å, against 3.57 in the perfect film"}, "metals_about_the_emptied_site": "InGaZn2"}, "end_over_the_start_eV": {"r²SCAN": 0.32, "HSE06": 0.36, "DD-PBE0": 0.41, "HISS": 0.44, "HSE06, relaxed": 0.34}, "barrier_eV": {"r²SCAN": 1.72, "HSE06": 1.7, "DD-PBE0": 1.7, "HISS": 1.7, "HSE06, relaxed": 1.7}, "barrier's_range_across_methods": {"eV": 0.02, "percent_of_their_mean": 1}, "zero-point_change_eV": 0.02, "other_saddles_that_slow_it": [{"over_r²SCAN's_highest_eV": {"r²SCAN": -0.05, "HSE06": 0.18, "DD-PBE0": 0.44, "HISS": 0.59}, "imaginary_wavenumber_cm⁻¹": 110, "zero-point_change_eV": -0.05, "prefactor_THz": {"100 °C": 310.0, "250 °C": 280.0, "400 °C": 270.0}}], "rates": {"100 °C": {"prefactor_THz": 3.6, "log10_of_the_rate_per_second": {"HSE06": -11.0, "DD-PBE0": -14.4, "HISS": -16.4, "HSE06, relaxed": -10.9}, "range_in_decades": 5.5}, "250 °C": {"prefactor_THz": 4.2, "log10_of_the_rate_per_second": {"HSE06": -4.0, "DD-PBE0": -6.2, "HISS": -7.6, "HSE06, relaxed": -4.0}, "range_in_decades": 3.6}, "400 °C": {"prefactor_THz": 4.5, "log10_of_the_rate_per_second": {"HSE06": -0.2, "DD-PBE0": -1.6, "HISS": -2.7, "HSE06, relaxed": -0.2}, "range_in_decades": 2.5}}, "notes": ["Its rates count the other saddle given too, while the barrier and the prefactor beside them are those of r²SCAN's highest alone. A height over it is from single points at both saddles, as the search left them, with spin tested only at a narrow gap. Relaxed HSE06 takes HSE06's.", "It has no rate in r²SCAN, where at another of its saddles the highest filled level lies over the conduction edge or within 0.3 eV of it."]}]}], "note_on_the_runs": "A run of rough relaxations has up to four, with the time of all and the steps of the longest.", "run_times": ["rough r²SCAN relaxations of a search, in our DFT code, 11 runs (167 atoms): 122 to 678 s each on 8 vCPUs (AMD EPYC).", "rough r²SCAN bands, with their saddles and descents, in our DFT code, 93 runs (167 atoms): 157 to 2,720 s each on 8 vCPUs (AMD EPYC).", "r²SCAN saddle search and single point, in our DFT code, 5 runs (167 atoms): 355 to 437 s each on 8 vCPUs (AMD EPYC).", "single points in HSE06, DD-PBE0, HISS, with the search for lower states, in our DFT code, 8 runs (167 atoms): 40 to 63 s each on one H200.", "HSE06 saddle search and single point, in our DFT code, 4 runs (167 atoms): 30 to 45 s each on one H200.", "r²SCAN relaxation and single point, in our DFT code, 4 runs (167 atoms): 260 to 325 s each on 8 vCPUs (AMD EPYC).", "HSE06 relaxation and single point, in our DFT code, 4 runs (167 atoms): 23 to 33 s each on one H200.", "the whole cell's rough r²SCAN force constants, by finite differences, in our DFT code, 6 runs (167 atoms): 220 to 263 s each on one H200.", "the whole cell's rough r²SCAN force constants, by finite differences, in our DFT code (167 atoms): 271 s on one H100.", "single points in r²SCAN, HSE06, DD-PBE0, HISS, with the search for lower states, in our DFT code, 3 runs (167 atoms): 54 to 227 s each on one H100."]}